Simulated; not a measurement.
{"formula": "Eu3AlVS7", "space_group": "P6_3", "property": "plasma frequency and Fermi velocity", "method": {"name": "r²SCAN", "program": "The DFT code and BoltzTraP2 26.3.1", "known_error": "In our tests on 28 metals, its plasma frequencies missed the measured ones by 13% in the median and were mostly too high, most of all in the magnets Fe and FeSn, at 1.7 and 2.6 times the measured."}, "notes": ["BoltzTraP2 interpolated the bands from 319 irreducible k-points. The sums over the Fermi surface are at 300 K, without spin–orbit coupling. The plasma frequency is Drude's, unscreened. All electrons are taken to have one mean free path λ, which isn't calculated. Correlations that make electrons heavier are left out.", "r²SCAN puts europium's filled 4f states too high, so the real crystal may be a semiconductor, with no Fermi surface.", "These are the figures of the magnetic order that is given, and can change much with that order.", "The remaining notes are on the crystal's structure and ground state.", "r²SCAN can make the volume of a compound of divalent Eu 5% too small.", "r²SCAN can give a metal moments that are too large, or that the real one lacks, and can choose the wrong order."], "caution": "The crystal's structure or ground state is in some doubt; see the notes after the results.", "structure": {"cell": {"a": 10.054, "c": 6.15}, "sites": [["Eu", "6c", 0.143, 0.3869, 0], ["Al", "2b", "1/3", "2/3", 0.4225], ["V", "2a", 0, 0, 0.3253], ["S", "2b", "1/3", "2/3", 0.7829], ["S", "6c", 0.085, 0.216, 0.5816], ["S", "6c", 0.1001, 0.5856, 0.279]], "relaxed_in": "r²SCAN", "starting_structure": "a guess, made by putting other elements into another crystal's structure, and relaxing or resizing it with learned potentials"}, "values": {"plasma_frequency_eV": 0.44, "rms_fermi_velocity_1e5_m_per_s": 0.38, "resistivity_times_mean_free_path_1e-16_ohm_m2": 111, "lowest_plasma_frequency_eV": 0.4, "highest_plasma_frequency_eV": 0.52, "resistivity_times_mean_free_path_along_best_axis_1e-16_ohm_m2": 87.7, "resistivity_times_mean_free_path_along_worst_axis_1e-16_ohm_m2": 127, "spin_polarisation_of_current_percent": 100}, "ground_state": {"method": "r²SCAN", "program": "dft", "energy_above_hull_meV_per_atom": 3, "magnetic_order": "ferromagnetic"}, "notes_on_the_results": {"notes": ["The plasma frequency is 0.40 eV in the ab plane and 0.52 along c, with a root mean square of 0.44.", "The resistivity times λ is 127 × 10⁻¹⁶ Ω m² in the ab plane and 87.7 along c, with a harmonic mean of 111.", "The mean plasma frequency is 0.44 eV for the majority spin and 0.00 eV for the minority spin, which add in squares. In these sums the two spins have 1.15 and 0.00 states per eV and atom. With one relaxation time, the current's spin polarisation is 100%, in favour of the majority spin.", "The remaining notes are on the crystal's structure and ground state.", "The V ions lie on a symmetry axis and, by a rough count from the net moment, may have their d level partly filled. Uniform strains that split it led to no clearly lower state, but no run started from a Jahn–Teller distortion that alternates from ion to ion. So r²SCAN could have missed a gap that needs such a distortion, or an order of the orbitals or charges.", "r²SCAN puts europium's filled 4f states too high, which often closes a gap, and then makes its magnetic order unreliable. In that functional the crystal's electrons nearly fill whole bands, so the real one may well be a semiconductor."]}, "run_times": {"this_property": ["r²SCAN single point with band energies, 11 runs (24 atoms, 288 k-points, spin-polarised): from 90 s (bands at 25 k-points) to 5.1 min (bands at 160 k-points) on 16 vCPUs, summing to 39 min.", "BoltzTraP2, band interpolation and Boltzmann transport, 4 runs (24 atoms): from 4 s (20 bands, 54 irreducible k-points) to 9 s (22 bands, 319 irreducible k-points) on 4 vCPUs (AMD EPYC), summing to 23 s.", "Together these used 11 vCPU-hours."]}}